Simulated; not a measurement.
{"capacitor": "A film of polar (Pca2₁) Hf₀.₅Zr₀.₅O₂ (001), 8 cation planes thick, at the polar bulk's lattice, between Mo(110) electrodes, polarised upwards, with one added O atom in the bottom electrode", "model": "It's a periodic stack at 0 K, which starts as one domain with abrupt, coherent interfaces, though the search may move their outermost anions. One slab of the electrode joins the film's top to the next image's bottom, which shorts the capacitor. The cell's area is 79.2 Å², each plane has 6 of the film's cations, and the electrodes are strained onto it. The alloy is one ordered arrangement, with the same composition in every layer, so its gap can differ from a random alloy's. Unless a change is named, the film starts stoichiometric, with each face ending in half of a plane of O, one for each outermost cation. Polarisation is counted from the cubic fluorite's, with every O kept between its two planes of cations.", "method": "Plane-wave PAW DFT in VASP 6.6.1 at 520 eV, with 2 irreducible k-points, Gaussian smearing of 0.15 eV and no spin. For each face the learned potential PET-MAD proposed structures, from a basin-hopping search of the registry and the outermost atoms' places, at one orientation of the electrode. Where it found several low ones, they were ranked by three DFT steps each, in a film of 6 cation planes whose middle was held as in the bulk. The whole stack's atoms and its third cell vector were then relaxed in r²SCAN+rVV10, with PET-MAD proposing the steps. Every other method is a single point on that structure. In that relaxed stack PET-MAD tried 24 places for the atom. After three DFT steps its best starts had 0.00 eV and -0.20 eV (where the defect left its sort of site) over the one that was relaxed in r²SCAN+rVV10, as a neutral cell. The defect repeats every 79 Å² (1.3×10¹⁴ cm⁻²), with its nearest image 5.2 Å away. A defect can trade electrons with the electrodes, and a charged one is then a sheet of charge, which can cost more than a dilute one would. The O comes from O₂ at 0 K, with no zero-point energy or correction of the molecule's binding. Where atoms took each other's sites, the defect is given where it ended. The bands' shifts are those of the electrostatic potential at the cations. A barrier is the distance from the Fermi level to the film's band edge, extrapolated to its outermost cations along the straight line of the electrostatic potential at its middle's atoms, whose slope is the field. In a polar (001) fluorite that line is fitted with a tail from each face, which falls to 31% a plane, so its field is the one that the middle would have without the faces' distortions. r²SCAN+rVV10's edges are those of a crystal that repeats the film's middle, on a Γ-centred mesh and without spin–orbit coupling. A layer's offset is null where it lacks a fifth or more of the bulk's anions.", "known_errors": "These energies have no measured values to be checked against. Faces of nearly the same energy can have very different barriers, and the search can miss a lower one. Between HfO₂, Hf₀.₅Zr₀.₅O₂ and ZrO₂ on one electrode, beyond the usual shift between those films, 30% of the barriers differed by over 0.25 eV (14% of their mean), and the worst by 2.5 eV, which can reverse the change on switching. So such a difference may come from the face that was found, and not from the film or electrode.", "numerical_checks": "The relaxation took 9 DFT points, and left a largest force of 0.026 eV/Å. A single point with spin ended with no moment over 0.05 µB.", "the_film's_bulk": {"lattice": "stress-free", "atoms_in_its_cell": 12, "that_cell's_r²SCAN+rVV10_edges_A": [5.245, 5.035, 5.057], "angles_deg": [90.0, 90.0, 90.0], "gaps_eV": {"r²SCAN+rVV10": 4.59, "PBEsol": 4.03, "LDA": 3.97, "RPBE": 4.14, "TASK": 5.33, "HSE06": 5.75}, "the_polar_phase's_r²SCAN+rVV10_polarisation_across_the_film_uC_per_cm2": 54.7, "its_PBEsol_optical_permittivity": 5.22}, "the_electrodes": {"crystal": "bcc Mo", "face": "Mo(110)", "r²SCAN+rVV10_bulk_a_b_c_A": [3.14, 3.14, 3.14], "principal_strains_to_fit_the_film_percent": [2.6, 0.7], "atomic_planes": 5, "atoms_in_its_first_plane": {"Mo": 11}}, "energy_to_make_it_eV": {"r²SCAN+rVV10": -1.95, "PBEsol": -1.87, "LDA": -2.42, "RPBE": -1.17, "the_methods_agree_in_sign": "yes", "PBEsol_on_a_finer_k-mesh": -1.88}, "without_the_defect": {"outcome": "It stays polar, with 98% of the bulk's polarisation across its middle.", "r²SCAN+rVV10_barriers_at_the_bottom_and_top_eV": {"for_electrons": [1.57, 1.49], "for_holes": [3.03, 3.11]}, "r²SCAN+rVV10_upward_field_MV_per_cm": -0.4}, "r²SCAN+rVV10_surroundings": {"the_moved_or_added_atom": {"height_above_the_bottom_cation_plane_A": -3.6, "its_nearest_atoms_A": "Mo 2.03; Mo 2.05; Mo 2.05; Mo 2.19; Mo 2.43; Mo 2.60; O 2.78", "Bader_charge_e": -1.14, "depth_past_the_electrode's_first_plane_of_metal_A": 0.87}, "electrons_that_the_electrode's_own_atoms_gain_at_the_bottom_and_top_by_Bader": [-1.27, 0.0], "cation_planes_from_the_bottom": {"height_A": [0.0, 2.55, 5.09, 7.62, 10.14, 12.67, 15.19, 17.68], "cations'_offset_above_their_layer's_anions_A": [null, 0.31, 0.29, 0.29, 0.3, 0.3, 0.29, null], "that_offset_in_the_bulk_A": [0.29, 0.29, 0.29, 0.29, 0.29, 0.29, 0.29, 0.29], "states_at_the_Fermi_level_per_eV_and_cation": [0.094, 0.0055, 0.00034, 3.1e-05, 5.3e-05, 0.00068, 0.008, 0.15], "cations'_mean_Bader_charge_e": [2.45, 2.66, 2.67, 2.67, 2.67, 2.67, 2.66, 2.26], "that_offset_without_the_defect_A": [null, 0.27, 0.28, 0.28, 0.29, 0.29, 0.28, null], "the_defect's_shift_of_the_bands_against_the_Fermi_level_eV": [-0.08, -0.23, -0.19, -0.14, -0.11, -0.08, -0.06, -0.03]}}, "r²SCAN+rVV10_structure": {"formula": "O97Hf24Zr24Mo55", "cell_A": [[5.245, 0.0, 0.0], [0.005, 15.105, 0.0], [1.315, 2.695, 31.717]], "only_these_atoms_are_printed": "those within 4.5 Å of the defect", "atoms_x_y_z_A": "Mo 4.98 5.02 -7.17; Mo 0.18 2.23 -7.14; Mo 2.59 3.60 -7.10; Mo 1.17 4.42 -5.08; Mo 3.50 5.71 -4.98; Mo 4.44 0.16 -4.94; Mo 4.01 2.89 -4.94; Mo 1.60 1.52 -4.91; Mo 0.66 7.10 -4.91; O 0.78 3.07 -3.60; Mo 0.72 14.58 -2.91; Mo 2.13 6.26 -2.90; Mo 2.65 3.38 -2.82; Mo 4.80 5.21 -2.78; Mo 3.22 0.70 -2.63; Mo 0.25 1.71 -2.18; O 1.30 4.85 -1.53; O 3.97 3.85 -1.28; O 0.79 1.57 -0.14; Zr 2.67 2.55 -0.04; Hf 5.16 4.98 0.09"}, "run_times": ["r²SCAN+rVV10 relaxation of the film's bulk crystal in VASP (12 atoms): 974 s on 32 vCPUs (AMD EPYC).", "r²SCAN+rVV10, PBEsol, LDA, RPBE, TASK band edges of the film's bulk crystal in VASP (12 atoms): 110 s on 32 vCPUs (AMD EPYC).", "HSE06 band edges of the film's bulk crystal in VASP (12 atoms): 2,856 s on 32 vCPUs (AMD EPYC).", "r²SCAN+rVV10 Berry phases and PBEsol optical permittivity of the film's bulk crystal in VASP (12 atoms): 1,084 s on 32 vCPUs (AMD EPYC).", "r²SCAN+rVV10 relaxation of an electrode's bulk crystal in VASP (2 atoms): 164 s on 16 vCPUs (AMD EPYC).", "r²SCAN+rVV10 relaxation and single points of a molecule in VASP (2 atoms): 313 s on 16 vCPUs (AMD EPYC).", "search for an interface's structure with the learned potential PET-MAD, 2 runs (127 atoms): 973 to 1,125 s each on 32 vCPUs (AMD EPYC).", "first relaxation of a capacitor with the learned potential PET-MAD, 8 runs (163 to 199 atoms): 22 to 30 s each on 8 vCPUs (AMD EPYC).", "r²SCAN+rVV10 relaxation of a capacitor in VASP, with steps from PET-MAD, 11 runs (163 to 200 atoms): 1,521 to 5,478 s each on 32 vCPUs (AMD EPYC, Intel Xeon).", "search for a defect's site with the learned potential PET-MAD (199 atoms): 104 s on 32 vCPUs (Intel Xeon).", "r²SCAN+rVV10 single point of a capacitor in VASP, with Bader charges by critic2, 2 runs (199 to 200 atoms): 1,688 to 2,092 s each on 32 vCPUs (Intel Xeon).", "PBEsol, LDA, RPBE single points of a capacitor in VASP, 2 runs (199 to 200 atoms): 1,385 to 2,089 s each on 32 vCPUs (AMD EPYC, Intel Xeon).", "PBEsol single point of a capacitor in VASP, 2 runs (199 to 200 atoms): 1,321 to 1,332 s each on 32 vCPUs (AMD EPYC, Intel Xeon).", "r²SCAN+rVV10 single point of a capacitor with spin in VASP, 2 runs (199 to 200 atoms): 3,845 to 4,545 s each on 32 vCPUs (AMD EPYC).", "TASK single point of a capacitor in VASP (199 atoms): 3,344 s on 32 vCPUs (AMD EPYC).", "r²SCAN+rVV10 band edges and Berry phase of a crystal that repeats the film's middle in VASP (12 atoms): 83 s on 32 vCPUs (AMD EPYC)."]}